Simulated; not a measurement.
{"property": "nucleation of a metal on a surface: a small cluster, flat against heaped", "metal": "Au", "atoms": 2, "substrate": "bare TaC(100)", "series": ["Au clusters on bare TaC(100), by the number of atoms", "Clusters of 2 atoms on bare TaC(100), by the metal", "Clusters of 2 Au atoms, by the substrate"], "slab": "The slab was cut from the bulk crystal, with 4 atomic layers. The lowest 2 are held at the bulk's places. Its cell has 104 atoms. ", "method": "Plane-wave PAW DFT, with a dipole correction, a 3×3 k-mesh and 0.15 eV of Gaussian smearing, from which the energies are extrapolated to none. r²SCAN+rVV10 (cutoff 450 eV) chose the structures. RPBE (420 eV) and PBEsol (420 eV) relaxed those again wherever they give a value, with no wider search. All are on r²SCAN+rVV10's lattice. In the DFT code each final energy had a search for lower electronic states with collinear spins, which doesn't try every magnetic order. There is no spin–orbit, zero-point or thermal term, and no vibrations were calculated. The free atom is in each method's lowest state, which needn't be the real atom's.", "search": "The learned potentials PET-MAD-S v1.6.0 and PET-OMat-S v1.0.0 (with D3) and a third one relaxed 350 random, grown and altered starts, and any that split or came within 4.3 Å of its periodic image was dropped. r²SCAN+rVV10 at 450 eV on a 2×2 k-mesh shifted off Γ began to relax 12 of their low structures, and went on with 6, of which 4 had the full settings. A potential also chose some of the relaxations' steps, but every structure here ends on DFT's own forces (at most 0.06 eV/Å, or 0.08 in the other relaxed methods).", "definitions": "A cluster is heaped if an atom sits on top of others, or stands over 1.2 Å above one and clearly further from the slab, so an upright one counts. Any other is called flat, and can be tilted, puckered or even three-dimensional. Either may be a saddle. One under which a bond of the slab has parted counts apart, as reacted. Reactions, alloying and defects weren't searched for. But for their difference, the energies are of the lower of flat and heaped, and a positive binding is a gain.", "known_errors": "This method missed our own marks against measurements. In r²SCAN+rVV10, dimers' binding on metals had a median error of 47% (0.09 eV; always guessing the measured median gives 34%), too strong in 6 of 14, with the right sign in 10 of 11 changes over 0.1 eV. Lone atoms' binding, nearly all on metals, had a median error of 26% (0.53 eV; always guessing the measured median gives 15%), too strong in 21 of 26, with the right sign in 48 of 62 changes over 0.1 eV. Whether the flat cluster of six is the lower gave the observed wetting in 50 of 59 pairs, and wrongly said 'wets' in 9 and 'does not wet' in 0, while guessing that metals alone are wetted gets 50. No nitride, silica or passivated face was among these. A search of twice the effort from another seed, on 25 random pairs of this sort, ended over 0.1 eV lower for 8 of 129 structures and as much higher for 1 (by at most 1.2 eV, or 11% of that one's binding against free atoms). It found 6 forms that the first hadn't, and missed 3. With a denser mesh (and a metal one layer thicker) or a wider sheet, the binding per atom of 12 clusters of four against free atoms moved by at most 0.09 eV (2%). Heaped less flat moved by at most 0.11 eV (10% of its mean size), but for one case whose new search missed the lowest heap, by 2.0 eV.", "energies_eV": {"heaped less flat, for the whole cluster (positive if flat is lower)": {"r²SCAN+rVV10": 0.66, "RPBE": 0.32, "PBEsol": 0.43}, "binding per atom, against lone adatoms": {"r²SCAN+rVV10": 0.1, "RPBE": 0.04, "PBEsol": 0.1}, "binding of the last atom, against a lone adatom": {"r²SCAN+rVV10": 0.21, "RPBE": 0.07, "PBEsol": 0.19}, "energy per atom over the bulk metal": {"r²SCAN+rVV10": 0.8, "RPBE": 0.35, "PBEsol": 0.81}, "binding per atom, against free atoms": {"r²SCAN+rVV10": 3.02, "RPBE": 2.11, "PBEsol": 2.92}}, "agreement_on_the_sign": {"heaped less flat, for the whole cluster (positive if flat is lower)": "all 3 methods agree", "binding per atom, against lone adatoms": "too close to tell, as a value is within 0.04 eV of zero"}, "structures_in_r²SCAN+rVV10": {"surface_cell_ang": [[11.35, 0.0], [0.0, 11.35]], "flat": {"shape": "a line", "raised_atoms": 0, "distances_between_neighbours_ang": [2.79], "each_atom's_nearest_in_the_slab_ang": ["Ta 2.63", "C 2.59, Ta 2.79, Ta 2.82"], "heights_over_the_clean_slab's_highest_atom_but_H_ang": [2.56, 2.18], "largest_move_of_a_slab_atom_but_H_ang": 0.14, "bader_charge_e": -0.93, "atoms'_Hirshfeld_moments_muB": [0.0, 0.0], "moment_of_the_cell_muB": 0.0, "work_function_eV": 4.22, "binding_within_the_cluster_lifted_off_and_frozen_eV": 2.06, "binding_of_that_frozen_cluster_to_the_slab_eV": 3.98, "distance_to_its_periodic_image_ang": 8.6, "atoms_from_its_middle_ang": ["Au -0.03 -1.38 0.19", "Au 0.03 1.38 -0.19"], "nearest_slab_atoms_ang": ["C -0.61 0.41 -2.50", "Ta -0.15 -1.76 -2.41", "Ta -1.01 2.65 -2.45", "Ta 1.62 0.89 -2.47", "C 1.20 3.10 -2.44", "C 2.06 -1.30 -2.40"]}, "heaped": {"shape": "a line", "raised_atoms": 1, "distances_between_neighbours_ang": [2.49], "each_atom's_nearest_in_the_slab_ang": ["C 4.56", "C 2.07"], "heights_over_the_clean_slab's_highest_atom_but_H_ang": [4.44, 1.96], "largest_move_of_a_slab_atom_but_H_ang": 0.11, "bader_charge_e": -0.46, "atoms'_Hirshfeld_moments_muB": [0.0, 0.0], "moment_of_the_cell_muB": 0.0, "work_function_eV": 4.23, "binding_within_the_cluster_lifted_off_and_frozen_eV": 2.47, "binding_of_that_frozen_cluster_to_the_slab_eV": 2.91, "distance_to_its_periodic_image_ang": 11.4, "atoms_from_its_middle_ang": ["Au -0.06 0.05 1.24", "Au 0.06 -0.05 -1.24"], "nearest_slab_atoms_ang": ["C 0.19 -0.14 -3.31", "Ta -0.26 2.10 -3.35", "Ta -2.05 -0.58 -3.35", "Ta 2.41 0.31 -3.36", "Ta 0.62 -2.36 -3.36"]}}, "lone_adatom": {"binding_against_the_free_atom_eV": {"r²SCAN+rVV10": 2.91, "RPBE": 2.07, "PBEsol": 2.82}, "in_r²SCAN+rVV10": {"each_atom's_nearest_in_the_slab_ang": ["Ta 2.80, Ta 2.81, C 2.84, C 2.84"], "heights_over_the_clean_slab's_highest_atom_but_H_ang": [2.23], "largest_move_of_a_slab_atom_but_H_ang": 0.11, "bader_charge_e": -0.53, "atoms'_Hirshfeld_moments_muB": [0.0], "moment_of_the_cell_muB": 0.0, "work_function_eV": 3.93}}, "free_atom's_unpaired_electrons": {"r²SCAN+rVV10": 1.0, "RPBE": 1.0, "PBEsol": 1.0}, "bulk_metal_cohesive_energy_eV": {"r²SCAN+rVV10": 3.82, "RPBE": 2.46, "PBEsol": 3.73}, "clean_slab_in_r²SCAN+rVV10": {"work_function_eV": 3.57}, "run_times": ["relaxations with a learned potential, and not DFT, 5 runs (105 to 106 atoms): 1 to 9 s each on one shared H100.", "search for a cluster's structures on the learned potential PET-MAD-S v1.6.0, 2 runs (105 to 106 atoms): 119 to 428 s each on 8 vCPUs (AMD EPYC, Intel Xeon).", "search for a cluster's structures on the learned potential PET-OMat-S v1.0.0, 2 runs (105 to 106 atoms): 96 to 292 s each on 8 vCPUs (AMD EPYC, Intel Xeon).", "r²SCAN+rVV10 points of a first look at a cluster, in the DFT code, 7 runs (105 to 106 atoms): 206 to 522 s each on 8 vCPUs (AMD EPYC 9755, Intel Xeon).", "r²SCAN+rVV10 points of a first look at a cluster (first steps chosen on PET-MAD-S v1.6.0, corrected to them), in the DFT code, 3 runs (105 to 106 atoms): 147 to 379 s each on 8 vCPUs (AMD EPYC, AMD EPYC 9755).", "r²SCAN+rVV10 points of a first look at a cluster (first steps chosen on PET-OMat-S v1.0.0, corrected to them), in the DFT code, 7 runs (105 to 106 atoms): 148 to 417 s each on 8 vCPUs (AMD EPYC, AMD EPYC 9755, Intel Xeon).", "r²SCAN+rVV10 points that relax a cluster (first steps chosen on PET-OMat-S v1.0.0, corrected to them), in the DFT code, 2 runs (106 atoms): 339 to 435 s each on 8 vCPUs (AMD EPYC 9755).", "r²SCAN+rVV10 points that relax a cluster (first steps chosen on PET-MAD-S v1.6.0, corrected to them), in the DFT code (106 atoms): 1,118 s on 8 vCPUs (AMD EPYC 9755).", "r²SCAN+rVV10 points that relax a cluster, with the search for lower states (first steps chosen on PET-OMat-S v1.0.0, corrected to them), in the DFT code, 2 runs (106 atoms): 1,234 to 1,331 s each on 32 vCPUs (AMD EPYC 9755).", "r²SCAN+rVV10 points that relax a cluster, with the search for lower states, in the DFT code, 2 runs (105 to 106 atoms): 1,700 to 1,796 s each on 32 vCPUs (Intel Xeon).", "r²SCAN+rVV10 points that relax a cluster, with the search for lower states (first steps chosen on PET-MAD-S v1.6.0, corrected to them), in the DFT code, 2 runs (105 to 106 atoms): 1,243 to 1,427 s each on 32 vCPUs (AMD EPYC 9755).", "RPBE points that relax a cluster, with the search for lower states (first steps chosen on PET-OMat-S v1.0.0, corrected to them), in the DFT code, 2 runs (106 atoms): 639 to 704 s each on 32 vCPUs (AMD EPYC 9755, Intel Xeon).", "PBEsol points that relax a cluster, with the search for lower states (first steps chosen on PET-OMat-S v1.0.0, corrected to them), in the DFT code, 2 runs (106 atoms): 679 to 730 s each on 32 vCPUs (AMD EPYC 9755).", "r²SCAN+rVV10 single points of a cluster lifted off its slab, with the search for lower states, in the DFT code, 2 runs (2 atoms): 53 to 74 s each on 8 vCPUs (AMD EPYC 9755).", "r²SCAN+rVV10 relaxation of a clean slab (104 atoms): 1,177 s on 16 vCPUs (AMD EPYC).", "test of whether clusters break a slab's bonds, on the learned potential PET-MAD-S v1.6.0 (108 atoms): 130 s on 4 vCPUs (AMD EPYC).", "test of whether clusters break a slab's bonds, on the learned potential PET-OMat-S v1.0.0 (108 atoms): 75 s on 4 vCPUs (AMD EPYC).", "drawing of a cluster's random starts, 14 runs (105 to 110 atoms): 3 to 5 s each on 4 vCPUs (AMD EPYC, Intel Xeon).", "RPBE relaxation of a clean slab, 2 runs (104 atoms): 43 to 928 s each on 16 vCPUs (AMD EPYC, Intel Xeon).", "RPBE points that relax a cluster, with the search for lower states, in the DFT code (105 atoms): 922 s on 32 vCPUs (Intel Xeon).", "PBEsol relaxation of a clean slab, 2 runs (104 atoms): 40 to 689 s each on 16 vCPUs (AMD EPYC, Intel Xeon).", "PBEsol points that relax a cluster, with the search for lower states, in the DFT code (105 atoms): 609 s on 32 vCPUs (AMD EPYC 9755).", "r²SCAN+rVV10 single point of a clean slab, with the search for lower states, in the DFT code (104 atoms): 771 s on 16 vCPUs (AMD EPYC).", "r²SCAN+rVV10 states of a free atom in the DFT code (1 atoms): 21 s on 8 vCPUs (AMD EPYC).", "r²SCAN+rVV10 relaxation of a bulk metal in the DFT code (1 atoms): 8 s on 8 vCPUs (AMD EPYC).", "RPBE single point of a clean slab, with the search for lower states, in the DFT code (104 atoms): 477 s on 16 vCPUs (AMD EPYC).", "RPBE states of a free atom in the DFT code (1 atoms): 9 s on 8 vCPUs (AMD EPYC).", "RPBE relaxation of a bulk metal in the DFT code (1 atoms): 7 s on 8 vCPUs (AMD EPYC).", "PBEsol single point of a clean slab, with the search for lower states, in the DFT code (104 atoms): 476 s on 16 vCPUs (AMD EPYC).", "PBEsol states of a free atom in the DFT code (1 atoms): 10 s on 8 vCPUs (AMD EPYC).", "PBEsol relaxation of a bulk metal in the DFT code (1 atoms): 7 s on 8 vCPUs (AMD EPYC)."]}